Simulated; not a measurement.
{"formula": "Sc3Ru2", "space_group": "I4/mmm", "property": "Bader charges", "method": {"name": "r²SCAN, with Bader's analysis of the density", "program": "our DFT code", "known_error": "In our tests on over 100 crystals, our DFT code's and VASP's mean charges of an element differed by 0.01 e in the median, and by about 0.3 e at most, in perchlorates, where our DFT code's match a calculation with all the electrons."}, "notes": ["Sites are numbered by element in the order of the structure's list, and are given only where an element's atoms differ by 0.05 e or more.", "A Bader charge is not an oxidation state: in a salt it's usually smaller, and in an alloy it also counts how the atoms share the space.", "Our own script averages the atoms' charges, and gives any maximum of the density on a bond between two like atoms of a non-metal or metalloid to those atoms.", "Electrons between the atoms, as in an electride, count as an atom's unless the density has a maximum there."], "structure": {"cell": {"a": 3.239, "c": 17.466}, "sites": [["Sc", "2a", 0, 0, 0], ["Sc", "4e", 0, 0, 0.1757], ["Ru", "4e", 0, 0, 0.405]], "relaxed_in": "r²SCAN", "starting_structure": "a guess, made by putting other elements into another crystal's structure, and relaxing or resizing it with learned potentials"}, "values": {"mean_charges_e": {"Sc": 1.37, "Ru": -2.06}, "charges_of_unlike_sites_e": {"Sc1": 1.51, "Sc2": 1.3}, "mean_basin_volumes_Å3": {"Sc": 12.2, "Ru": 27.6}}, "ground_state": {"method": "r²SCAN", "program": "our DFT code", "energy_above_hull_meV_per_atom": 0, "magnetic_order": "none"}, "run_times": {"this_property": ["Our DFT code, r²SCAN single point with Bader charges (5 atoms, 1,125 k-points): 12 s on 4 vCPUs (AMD EPYC)."]}}